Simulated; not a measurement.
{"material": "Ia-3 In₂O₃(110) on R-3 ZnTiO₃(10-14)", "family": "junctions of semiconductors and insulators", "design": {"substrate": "ZnTiO3", "film": "In2O3", "fit": 1}, "method": "One abrupt interface between two stoichiometric slabs in vacuum, at 0 K, with the film strained to the substrate. Indices are on the axes of each space group's standard setting. Each crystal was relaxed beforehand in r²SCAN+rVV10 in VASP. The learned potential PET-MAD ranked its faces and endings, and with D3 chose the arrangement, and but for magnetic metals and some other magnets set the film's thinning and inner displacements and each slab's far face, which DFT holds as they are. r²SCAN+rVV10 in our DFT code (PAW, 480 eV, dipole correction) relaxed up to 6 Å on each side of the interface, and the same atoms of each slab alone, for up to three pairs of endings. The values are those of the pair with the highest work of separation less the cost of its two cuts, which is the potential's less what the bare slabs gain in DFT. Band edges are those of the unstrained bulk crystals in HSE06, plus any spin–orbit shift from r²SCAN in VASP, lined up by the atoms' potentials in each slab's middle, and followed to the interface along any field there.", "check_against_measurements": {"summary": "The valence offsets were compared with published measurements on 103 pairs, whatever face was measured, and the conduction offsets on 40, many of them derived from measured gaps. They were 0.91 and 0.93 eV off (root mean square). Half of the valence offsets were within 0.38 eV, but 19 missed by over 1 eV, and the worst by 3.9 eV. Sorted afterwards, those with a face that is said to be made neutral by a partly filled plane, or with a warning of a field, did no better than predicting no change, and those with a gap of over 6 eV were about 1.2 eV off. The work and the dipole are unchecked. About a fifth of the library was added after this comparison: most of its magnets, ordered alloys and semimetals, every crystal of over 24 atoms, and those with Pr, Nd or a noble gas.", "properties": {"valence offset": {"bar": "missed, with a mean error in a change of 0.92 eV, against a bar of 0.35 and 1.76 for predicting no change", "least_change_taken_as_resolved": "0.95 eV"}, "conduction offset": {"bar": "missed, with a mean error in a change of 0.70 eV, against a bar of 0.35 and 1.42 for predicting no change", "least_change_taken_as_resolved": "0.95 eV"}}}, "known_limit": "Our DFT code often warns that a k-mesh, which is shifted off Γ, lacks the crystal's symmetry. For 107 bulk crystals with that warning, the HSE06 gaps were within 0.1 eV of VASP's. Its effect on the slabs is untested.", "warnings": ["Only those faces of In₂O₃ that have small cells were tried, so it may have one of lower energy.", "Nothing tests how far the two crystals would react in time, or whether this interface could be grown. Other faces, endings or oxygen contents can give very different values."], "caution": "Some of these results are doubtful; see the notes after them.", "substrate": {"formula": "ZnTiO3", "space_group": "R-3", "lattice_lengths_A": [5.069, 5.069, 13.822], "face": "(10-14)", "cells_in_the_ending": 1, "outer_planes_before_relaxing": "O, O₂ at 0.7 Å, ZnTi at 1.1 Å, ZnTi at 1.5 Å (the cut goes through a plane of O₂, and leaves it partly filled, with O)", "on_the_relaxed_bare_face": "each element's outermost atom lies at a depth of 0.0 Å for O, 1.0 Å for Ti and 1.1 Å for Zn", "hse06_gap_eV": 4.76, "r2scan_rvv10_gap_without_spin_orbit_coupling_eV": 3.45, "spin_orbit_coupling_included": true, "bare_ionisation_energy_eV": 8.35, "bare_electron_affinity_eV": 3.59}, "film": {"formula": "In2O3", "space_group": "Ia-3", "lattice_lengths_A": [10.15, 10.15, 10.15], "face": "(110)", "cells_in_the_ending": 1, "outer_planes_before_relaxing": "In₃O₃, InO₃ at 0.4 Å, InO₃ at 1.8 Å, In₃O₂ at 2.1 Å", "on_the_relaxed_bare_face": "each element's outermost atom lies at a depth of 0.0 Å for O and 0.3 Å for In", "note": "The lattice lengths are the unstrained crystal's, and the bare levels the strained film's.", "hse06_gap_eV": 2.6, "r2scan_rvv10_gap_without_spin_orbit_coupling_eV": 1.61, "spin_orbit_coupling_included": true, "bare_ionisation_energy_eV": 7.06, "bare_electron_affinity_eV": 4.46}, "fit": "1 cell of In₂O₃(110) on 2 of ZnTiO₃(10-14), with [1-1-1] along [3-2-1-1], in 75.5 Å² and 260 atoms; the film is strained by +3.8% and −0.1% in the plane and −1.5% along its normal", "values": {"valence_offset_eV": 0.34, "conduction_offset_eV": -1.82, "work_of_separation_J_per_m2": 1.56, "shortest_distance_across_A": 1.86, "interface_dipole_eV": -0.94, "alignment": "straddling (type I), with the lower conduction edge in In₂O₃ and the higher valence edge in In₂O₃"}, "standard_errors": {"work_of_separation_J_per_m2": 0.01, "valence_offset_eV": 0.01, "conduction_offset_eV": 0.01, "interface_dipole_eV": 0.01, "shortest_distance_across_A": 0.02}, "definitions": {"valence_offset_eV": "The film's valence edge less the substrate's.", "conduction_offset_eV": "The film's conduction edge less the substrate's.", "work_of_separation_J_per_m2": "The energy to part the interface into two relaxed slabs, with the film still strained.", "shortest_distance_across_A": "The shortest distance between an atom of the substrate and one of the film.", "interface_dipole_eV": "How far joining raises the film's levels against the substrate's, from where a common vacuum level puts them.", "standard_errors": "Rough allowances for tied endings, a field in a slab, charge in r²SCAN's bands or a semimetal's gap on the k-mesh. They aren't statistical, and leave out the method's own error."}, "search": ["the learned potential PET-MAD, with D3's dispersion, relaxed 64 placings of 2 pairs of endings, and has a work of separation of 1.54 J/m² for this one", "ZnTiO₃ ends, before relaxing and in one cell of its face, in O, O₂ at 0.7 Å, ZnTi at 1.1 Å, ZnTi at 1.5 Å (the cut goes through a plane of O₂, and leaves it partly filled, with O)", "In₂O₃ ends, before relaxing and in one cell of its face, in In₃O₃, InO₃ at 0.4 Å, InO₃ at 1.8 Å, In₃O₂ at 2.1 Å"], "other_endings": ["in the same DFT with In₂O₃ ending in InO₃, In₃O₂ at 0.4 Å, O at 0.6 Å, In₃O₃ at 2.0 Å, which ranks 0.02 J/m² behind: valence offset +0.32 eV, conduction offset −1.84 eV, dipole −0.92 eV and work of separation 1.55 J/m², with a bare ionisation energy of 7.11 eV for In₂O₃ and O–Ti nearest across (its joined cell's furthest atom, of In, moved 0.56 Å)", "another pair of endings ties with the first, in this ranking or in the potential's alone, so its values could have come first"], "bonding": "shortest distance across 1.86 Å (O–Ti, the film's atom first); contacts within 1.17 times their covalent radii and 0.7 Å of both atoms' shortest: O–Ti 2.6 per nm² at 1.86–2.24 Å, In–O 5.3 per nm² at 2.03–2.21 Å, O–Zn 1.3 per nm² at 2.06 Å", "structure": {"cell_A": [[5.069, 7.449, 0.0], [-5.069, 7.449, 0.0], [0.0, 0.0, 53.76]], "symbols": "O O O Ti Zn Zn Ti O O O O O O Ti Zn Zn Ti O O O O O O Ti Zn Zn Ti O O O O O O Ti Zn Zn Ti O O O O O O Ti Zn Zn Ti O O O O O O Ti Zn Zn Ti O O O O O O Ti Zn Zn Ti O O O O O O Ti Zn Zn Ti O O O O O O Ti Zn Zn Ti O O O O O O Ti Zn Zn Ti O O O O O O Ti Zn Zn Ti O O O O O O Ti Zn Zn Ti O O O O O O Ti Zn Zn Ti O O O O O O Ti Zn Zn Ti O O O O O In O In In O In O O In O O O In In O O O In O O In O In In O In O O In O O O In In O O O In O O In O In In O In O O In O O O In In O O O In O O In O In In O In O O In O O O In In O O O In O O In O In In O In O O In O O O In In O O O In O O In O In In O In O O In O O O In In O O O In", "substrate_atoms": 140, "positions_from_the_learned_potential_A": [[-1.58, 7.52, 6.96], [-0.71, 12.28, 7.64], [0.75, 1.16, 7.64], [-0.25, 6.61, 7.91], [-0.13, 2.86, 8.11], [2.59, 4.57, 8.5], [-2.69, 8.11, 8.25], [1.58, 6.26, 8.46], [-1.97, 9.9, 8.65], [3.99, 7.14, 9.45], [0.97, 3.59, 9.61], [-3.29, 8.34, 10.32], [-1.72, 11.97, 10.43], [-2.57, 10.03, 10.62], [2.51, 6.35, 10.74], [-0.04, 0.45, 11.0], [-0.02, 4.13, 11.12], [-0.88, 9.69, 11.34], [0.7, 5.84, 11.41], [1.53, 3.18, 12.13], [3.52, 7.0, 12.33], [-0.7, 11.81, 13.04], [-4.22, 7.95, 13.08], [0.0, 6.08, 13.35], [0.0, 2.29, 13.43], [2.53, 3.91, 13.74], [-2.53, 7.57, 13.82], [1.68, 5.7, 14.1], [-1.83, 9.29, 14.13], [4.09, 6.65, 14.85], [0.98, 3.0, 15.04], [-3.23, 7.81, 15.76], [-1.68, 11.4, 15.79], [-2.53, 9.53, 16.07], [2.53, 5.74, 16.14], [-0.0, 7.36, 16.46], [0.0, 3.57, 16.53], [-0.85, 9.15, 16.81], [0.7, 5.29, 16.84], [1.55, 2.65, 17.56], [3.52, 6.45, 17.76], [-0.7, 11.26, 18.47], [0.85, 7.4, 18.51], [-0.0, 5.53, 18.79], [0.0, 1.74, 18.86], [-2.53, 10.81, 19.17], [2.53, 7.02, 19.25], [1.68, 5.15, 19.53], [-1.83, 8.74, 19.56], [4.07, 6.1, 20.26], [1.0, 2.44, 20.47], [1.82, 7.26, 21.22], [-1.67, 10.87, 21.23], [-2.53, 8.97, 21.5], [2.6, 5.24, 21.64], [-0.03, 6.79, 21.82], [0.01, 3.04, 21.95], [-0.82, 8.61, 22.18], [0.76, 4.73, 22.21], [-3.48, 9.51, 23.0], [3.58, 5.99, 23.24], [-0.61, 10.69, 23.87], [1.02, 6.87, 24.22], [0.13, 5.01, 24.13], [-0.05, 1.09, 24.06], [-2.44, 10.2, 24.57], [2.68, 6.34, 24.88], [1.83, 4.54, 24.86], [-1.7, 8.33, 25.04], [-0.75, 12.88, 25.61], [3.49, 7.52, 6.96], [-0.71, 4.83, 7.64], [0.75, 8.61, 7.64], [-0.25, 14.06, 7.91], [-0.13, 10.31, 8.11], [-2.48, 4.57, 8.5], [2.38, 8.11, 8.25], [-3.49, 6.26, 8.46], [3.1, 9.9, 8.65], [-1.08, 7.14, 9.45], [0.97, 11.04, 9.61], [1.78, 8.34, 10.32], [-1.72, 4.52, 10.43], [2.49, 10.03, 10.62], [-2.56, 6.35, 10.74], [-0.04, 7.9, 11.0], [-0.02, 11.58, 11.12], [-0.88, 2.24, 11.34], [0.7, 13.28, 11.41], [1.53, 10.63, 12.13], [-1.55, 7.0, 12.33], [-0.7, 4.36, 13.04], [0.85, 7.95, 13.08], [-0.0, 13.53, 13.35], [-0.0, 9.74, 13.43], [-2.53, 3.91, 13.74], [2.53, 7.57, 13.82], [-3.39, 5.7, 14.1], [3.23, 9.29, 14.13], [-0.98, 6.65, 14.85], [0.98, 10.45, 15.04], [1.83, 7.81, 15.76], [-1.68, 3.95, 15.79], [2.53, 9.53, 16.07], [-2.53, 5.74, 16.14], [-0.0, 14.81, 16.46], [-0.0, 11.02, 16.53], [-0.85, 1.7, 16.81], [0.7, 12.74, 16.84], [1.55, 10.1, 17.56], [-1.55, 6.45, 17.76], [-0.7, 3.81, 18.47], [-4.22, 7.4, 18.51], [-0.0, 12.98, 18.79], [-0.0, 9.19, 18.86], [2.53, 10.81, 19.17], [-2.53, 7.02, 19.25], [-3.39, 5.15, 19.53], [3.23, 8.74, 19.56], [-1.0, 6.09, 20.25], [1.01, 9.88, 20.48], [-3.22, 7.26, 21.19], [-1.67, 3.41, 21.26], [2.51, 8.98, 21.55], [-2.45, 5.22, 21.71], [0.02, 14.23, 21.82], [-0.0, 10.49, 21.94], [4.25, 8.57, 22.17], [0.72, 12.21, 22.17], [1.6, 9.52, 23.06], [-1.37, 6.0, 23.17], [-0.55, 3.19, 23.92], [-4.08, 6.89, 24.01], [0.17, 12.43, 24.12], [0.03, 8.57, 24.11], [2.78, 10.37, 24.9], [-2.5, 6.48, 24.96], [1.81, 12.04, 24.75], [3.4, 8.21, 25.12], [-0.93, 5.36, 25.53], [0.01, 8.56, 46.8], [0.02, 12.03, 46.73], [-3.65, 6.18, 46.49], [0.71, 4.79, 46.52], [1.28, 2.8, 46.39], [1.32, 10.25, 46.39], [-3.05, 8.25, 46.52], [1.25, 6.89, 46.23], [2.66, 8.54, 46.29], [-2.36, 4.54, 46.32], [-1.25, 8.64, 45.08], [-0.2, 2.56, 44.9], [0.27, 14.07, 44.83], [-2.4, 10.54, 44.84], [-0.92, 12.13, 44.77], [-0.85, 4.68, 44.85], [2.64, 6.21, 44.64], [0.27, 10.21, 44.53], [-0.21, 6.77, 44.63], [3.79, 8.15, 44.54], [-2.44, 4.81, 43.34], [-2.38, 8.24, 43.28], [1.25, 2.55, 43.19], [2.21, 8.54, 43.04], [-3.79, 6.55, 42.95], [1.28, 6.52, 42.99], [0.35, 4.52, 42.96], [1.32, 10.53, 42.75], [-0.11, 12.3, 42.73], [-0.05, 0.86, 42.68], [-1.25, 4.94, 41.46], [2.74, 6.26, 41.38], [-2.8, 10.32, 41.39], [-0.05, 6.87, 41.32], [-1.56, 8.4, 41.24], [3.47, 8.4, 41.24], [-0.05, 9.94, 41.15], [-2.8, 6.49, 41.08], [2.74, 10.53, 41.09], [-1.25, 11.86, 41.01], [-0.04, 1.08, 39.78], [-0.11, 4.52, 39.72], [1.33, 6.28, 39.7], [0.35, 12.28, 39.53], [1.3, 10.26, 39.47], [1.3, 2.81, 39.47], [2.24, 8.25, 39.41], [-3.81, 6.8, 39.24], [-2.37, 8.56, 39.22], [2.63, 4.55, 39.16], [3.84, 8.67, 37.93], [-0.15, 9.99, 37.85], [0.32, 6.59, 37.86], [2.64, 10.59, 37.79], [-0.92, 4.68, 37.7], [-0.87, 12.13, 37.7], [-2.43, 6.21, 37.61], [0.32, 2.76, 37.54], [-0.15, 14.26, 37.55], [-1.23, 8.14, 37.48], [2.63, 4.8, 36.25], [2.7, 8.24, 36.19], [1.27, 10.01, 36.16], [-2.83, 8.55, 35.99], [1.3, 6.54, 35.94], [-3.78, 6.54, 35.93], [0.34, 11.97, 35.87], [1.32, 3.07, 35.71], [-0.11, 4.84, 35.68], [-0.04, 8.28, 35.62], [-1.25, 12.39, 34.39], [-2.33, 6.26, 34.32], [2.27, 10.32, 34.33], [-0.05, 14.32, 34.25], [3.51, 8.4, 34.17], [-1.6, 8.4, 34.17], [-0.05, 2.49, 34.08], [2.27, 6.49, 34.01], [-2.32, 10.53, 34.02], [-1.25, 4.41, 33.94], [-0.04, 8.53, 32.72], [-0.11, 11.97, 32.65], [-3.74, 6.28, 32.63], [0.35, 4.83, 32.46], [1.3, 2.81, 32.4], [1.3, 10.26, 32.4], [-2.83, 8.25, 32.34], [1.26, 6.8, 32.17], [2.7, 8.56, 32.15], [-2.44, 4.55, 32.09], [-1.23, 8.67, 30.87], [-0.16, 2.53, 30.77], [0.32, 14.06, 30.79], [-2.43, 10.59, 30.71], [-0.93, 12.13, 30.68], [-0.87, 4.68, 30.67], [2.63, 6.23, 30.51], [0.32, 10.22, 30.46], [-0.19, 6.79, 30.56], [3.85, 8.13, 30.45], [-2.49, 4.8, 29.15], [-2.47, 8.24, 29.18], [1.25, 2.52, 29.08], [2.23, 8.58, 28.98], [-3.8, 6.55, 28.81], [1.26, 6.58, 28.88], [0.42, 4.49, 28.87], [1.31, 10.53, 28.57], [-0.17, 12.38, 28.68], [-0.05, 0.8, 28.5], [-1.16, 4.93, 27.51], [2.51, 6.35, 27.06], [-2.85, 10.22, 27.15], [-0.34, 6.88, 27.65], [-1.5, 8.5, 27.24], [3.41, 8.35, 27.22], [-0.09, 10.07, 27.1], [-2.97, 6.62, 26.73], [3.02, 10.45, 26.92], [-1.48, 11.79, 27.2]], "relaxed_positions_A": [[-1.58, 7.52, 6.96], [-0.71, 12.28, 7.64], [0.75, 1.16, 7.64], [-0.25, 6.61, 7.91], [-0.13, 2.86, 8.11], [2.59, 4.57, 8.5], [-2.69, 8.11, 8.25], [1.58, 6.26, 8.46], [-1.97, 9.9, 8.65], [3.99, 7.14, 9.45], [0.97, 3.59, 9.61], [-3.29, 8.34, 10.32], [-1.72, 11.97, 10.43], [-2.57, 10.03, 10.62], [2.51, 6.35, 10.74], [-0.04, 0.45, 11.0], [-0.02, 4.13, 11.12], [-0.88, 9.69, 11.34], [0.7, 5.84, 11.41], [1.53, 3.18, 12.13], [3.52, 7.0, 12.33], [-0.7, 11.81, 13.04], [-4.22, 7.95, 13.08], [0.0, 6.08, 13.35], [0.0, 2.29, 13.43], [2.53, 3.91, 13.74], [-2.53, 7.57, 13.82], [1.68, 5.7, 14.1], [-1.83, 9.29, 14.13], [4.09, 6.65, 14.85], [0.98, 3.0, 15.04], [-3.23, 7.81, 15.76], [-1.68, 11.4, 15.79], [-2.53, 9.53, 16.07], [2.53, 5.74, 16.14], [0.0, 7.36, 16.46], [0.0, 3.57, 16.53], [-0.85, 9.15, 16.81], [0.7, 5.29, 16.84], [1.55, 2.65, 17.56], [3.52, 6.45, 17.76], [-0.7, 11.26, 18.47], [0.85, 7.4, 18.51], [0.0, 5.53, 18.79], [0.0, 1.74, 18.86], [-2.53, 10.81, 19.17], [2.53, 7.02, 19.25], [1.68, 5.15, 19.53], [-1.83, 8.74, 19.56], [4.07, 6.1, 20.27], [1.01, 2.44, 20.48], [1.82, 7.26, 21.22], [-1.66, 10.87, 21.23], [-2.52, 8.96, 21.49], [2.59, 5.24, 21.63], [-0.03, 6.8, 21.83], [0.01, 3.03, 21.96], [-0.81, 8.61, 22.19], [0.76, 4.73, 22.23], [-3.48, 9.51, 23.0], [3.58, 5.98, 23.24], [-0.6, 10.69, 23.88], [1.01, 6.87, 24.21], [0.13, 5.01, 24.14], [-0.04, 1.1, 24.07], [-2.44, 10.21, 24.56], [2.68, 6.34, 24.86], [1.83, 4.54, 24.88], [-1.71, 8.33, 25.04], [-0.76, 12.9, 25.61], [3.49, 7.52, 6.96], [-0.71, 4.83, 7.64], [0.75, 8.61, 7.64], [-0.25, 14.06, 7.91], [-0.13, 10.31, 8.11], [-2.48, 4.57, 8.5], [2.38, 8.11, 8.25], [-3.49, 6.26, 8.46], [3.1, 9.9, 8.65], [-1.08, 7.14, 9.45], [0.97, 11.04, 9.61], [1.78, 8.34, 10.32], [-1.72, 4.52, 10.43], [2.49, 10.03, 10.62], [-2.56, 6.35, 10.74], [-0.04, 7.9, 11.0], [-0.02, 11.58, 11.12], [-0.88, 2.24, 11.34], [0.7, 13.28, 11.41], [1.53, 10.63, 12.13], [-1.55, 7.0, 12.33], [-0.7, 4.36, 13.04], [0.85, 7.95, 13.08], [0.0, 13.53, 13.35], [0.0, 9.74, 13.43], [-2.53, 3.91, 13.74], [2.53, 7.57, 13.82], [-3.39, 5.7, 14.1], [3.23, 9.29, 14.13], [-0.98, 6.65, 14.85], [0.98, 10.45, 15.04], [1.83, 7.81, 15.76], [-1.68, 3.95, 15.79], [2.53, 9.53, 16.07], [-2.53, 5.74, 16.14], [0.0, 14.81, 16.46], [0.0, 11.02, 16.53], [-0.85, 1.7, 16.81], [0.7, 12.74, 16.84], [1.55, 10.1, 17.56], [-1.55, 6.45, 17.76], [-0.7, 3.81, 18.47], [-4.22, 7.4, 18.51], [0.0, 12.98, 18.79], [0.0, 9.19, 18.86], [2.53, 10.81, 19.17], [-2.53, 7.02, 19.25], [-3.39, 5.15, 19.53], [3.23, 8.74, 19.56], [-1.0, 6.09, 20.26], [1.01, 9.88, 20.5], [-3.21, 7.26, 21.2], [-1.67, 3.41, 21.27], [2.51, 8.98, 21.56], [-2.45, 5.22, 21.7], [0.02, 14.24, 21.82], [-0.0, 10.5, 21.95], [4.25, 8.58, 22.18], [0.72, 12.22, 22.18], [1.61, 9.52, 23.08], [-1.38, 5.99, 23.19], [-0.54, 3.19, 23.93], [-4.09, 6.88, 24.01], [0.18, 12.43, 24.13], [0.03, 8.58, 24.12], [2.76, 10.34, 24.87], [-2.49, 6.48, 24.95], [1.81, 12.05, 24.78], [3.39, 8.21, 25.12], [-0.94, 5.38, 25.53], [0.01, 8.57, 46.8], [0.02, 12.03, 46.73], [-3.66, 6.18, 46.48], [0.7, 4.8, 46.52], [1.27, 2.8, 46.39], [1.32, 10.25, 46.38], [-3.05, 8.26, 46.51], [1.25, 6.89, 46.23], [2.66, 8.54, 46.29], [-2.37, 4.54, 46.32], [-1.26, 8.64, 45.08], [-0.21, 2.56, 44.9], [0.27, 14.08, 44.82], [-2.4, 10.54, 44.84], [-0.92, 12.13, 44.77], [-0.86, 4.69, 44.84], [2.63, 6.22, 44.64], [0.27, 10.22, 44.53], [-0.21, 6.77, 44.62], [3.78, 8.15, 44.54], [-2.44, 4.81, 43.34], [-2.38, 8.24, 43.27], [1.25, 2.55, 43.19], [2.21, 8.55, 43.04], [-3.79, 6.55, 42.95], [1.28, 6.53, 42.98], [0.34, 4.52, 42.95], [1.32, 10.54, 42.74], [-0.11, 12.3, 42.73], [-0.06, 0.86, 42.68], [-1.26, 4.95, 41.46], [2.74, 6.27, 41.38], [-2.8, 10.33, 41.39], [-0.05, 6.87, 41.32], [-1.56, 8.4, 41.23], [3.46, 8.4, 41.23], [-0.06, 9.94, 41.14], [-2.8, 6.49, 41.07], [2.74, 10.54, 41.08], [-1.25, 11.87, 41.01], [-0.04, 1.09, 39.78], [-0.12, 4.52, 39.72], [1.32, 6.29, 39.69], [0.35, 12.28, 39.52], [1.29, 10.27, 39.46], [1.29, 2.82, 39.46], [2.23, 8.25, 39.41], [-3.81, 6.8, 39.24], [-2.37, 8.56, 39.21], [2.62, 4.56, 39.15], [3.83, 8.67, 37.93], [-0.16, 10.0, 37.85], [0.31, 6.6, 37.86], [2.64, 10.6, 37.79], [-0.93, 4.69, 37.7], [-0.88, 12.13, 37.7], [-2.44, 6.22, 37.61], [0.31, 2.76, 37.54], [-0.16, 14.27, 37.55], [-1.23, 8.14, 37.47], [2.62, 4.81, 36.24], [2.69, 8.25, 36.18], [1.26, 10.01, 36.16], [-2.83, 8.56, 35.99], [1.29, 6.54, 35.93], [-3.78, 6.54, 35.93], [0.34, 11.98, 35.87], [1.32, 3.07, 35.7], [-0.11, 4.84, 35.68], [-0.04, 8.28, 35.62], [-1.26, 12.39, 34.39], [-2.33, 6.27, 34.31], [2.27, 10.33, 34.32], [-0.05, 14.32, 34.25], [3.51, 8.4, 34.17], [-1.61, 8.4, 34.17], [-0.06, 2.49, 34.08], [2.26, 6.49, 34.01], [-2.33, 10.54, 34.02], [-1.25, 4.42, 33.94], [-0.04, 8.54, 32.71], [-0.12, 11.97, 32.65], [-3.75, 6.29, 32.63], [0.35, 4.83, 32.46], [1.29, 2.82, 32.4], [1.29, 10.27, 32.4], [-2.84, 8.25, 32.34], [1.26, 6.8, 32.17], [2.7, 8.56, 32.15], [-2.45, 4.56, 32.09], [-1.24, 8.67, 30.86], [-0.17, 2.53, 30.78], [0.32, 14.07, 30.79], [-2.43, 10.6, 30.71], [-0.93, 12.14, 30.67], [-0.88, 4.68, 30.66], [2.63, 6.23, 30.52], [0.32, 10.23, 30.46], [-0.2, 6.79, 30.57], [3.84, 8.13, 30.44], [-2.5, 4.8, 29.15], [-2.49, 8.24, 29.19], [1.24, 2.53, 29.08], [2.22, 8.59, 28.99], [-3.81, 6.56, 28.8], [1.25, 6.59, 28.88], [0.4, 4.49, 28.88], [1.3, 10.53, 28.56], [-0.17, 12.38, 28.68], [-0.06, 0.81, 28.5], [-1.18, 4.93, 27.5], [2.52, 6.35, 27.09], [-2.88, 10.23, 27.16], [-0.35, 6.89, 27.66], [-1.53, 8.5, 27.23], [3.39, 8.36, 27.22], [-0.12, 10.07, 27.11], [-2.97, 6.63, 26.75], [2.99, 10.45, 26.91], [-1.5, 11.8, 27.19]], "largest_force_eV_per_A": 0.017}, "notes_on_the_results": {"warnings": ["ZnTiO₃'s bare levels, and so the dipole, are those of its partly filled plane, and may be far from a real surface's. So may the line-up, where the crystals hardly bond."]}, "run_times": ["structure search with the learned potential PET-MAD and D3 (260 atoms): 1,033 s on 16 vCPUs (AMD EPYC).", "r²SCAN+rVV10 potentials and edges of a bulk crystal in our DFT code, 2 runs (10 to 40 atoms): 10 to 42 s each on 16 vCPUs (AMD EPYC, Intel Xeon).", "HSE06 band edges of a bulk crystal in our DFT code (10 atoms): 10 s on 16 vCPUs (AMD EPYC).", "HSE06 band edges of a bulk crystal in our DFT code (40 atoms): 15 s on 60 vCPUs (AMD EPYC).", "r²SCAN+rVV10 relaxation of a slab in our DFT code, 5 runs (120 to 260 atoms): 60 to 1,308 s each on 16 vCPUs (AMD EPYC, Intel Xeon).", "r²SCAN+rVV10 single point of a slab in our DFT code, 2 runs (260 atoms): 390 to 396 s each on 60 vCPUs (Intel Xeon).", "r²SCAN+rVV10 single point of a slab in our DFT code, 3 runs (120 to 140 atoms): 125 to 426 s each on 16 vCPUs (Intel Xeon)."]}